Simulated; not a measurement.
{"property": "how strain changes a point defect's energies", "host": "diamond", "formula": "C", "defect": "Ge on a site of C paired with O on a site of C", "symbol": "Ge_C–O_C", "method": "Plane-wave PAW DFT, in a supercell of 256 sites with one k-point away from Γ, Gaussian smearing of 0.01 eV and no symmetry, at 0 K and without vibrations, dispersion or spin–orbit coupling. Each charge starts from its own lowest site, structure and spin, which a search of many sites, rebonded shapes and random moves had found in r²SCAN and HSE06, without strain and with an older build. Other low shapes or spins were tried again here, and any that came lower was taken. HSE06 relaxed the atoms to 0.005 eV/Å without strain, and to 0.01 at each strain of the series. DD-r²SCAN and r²SCAN each moved the atoms again, without strain. Each method has its own lattice and elastic constants, and its cutoff's middle is 510 eV in HSE06, 570 eV in DD-r²SCAN and 570 eV in r²SCAN. DD-r²SCAN is a dielectric-dependent global hybrid on r²SCAN, whose 17.3% of exact exchange is the inverse of r²SCAN's optical permittivity. G₀W₀ gives only the slope of the host's gap, on r²SCAN's orbitals and lattice and among 6×6×6 k-points. Each relaxed cell was searched for lower electronic states, with an open shell's net spin held. A strained one starts from the unstrained structure and magnetic order, so another form may come lower under strain. Dipoles come from the stress less the perfect supercell's, averaged over the defect's own symmetry. Charged formation energies have Kumagai and Oba's correction, with r²SCAN's static permittivity and its slope in the strain. Their dipoles take the band edge's own slope, in place of the program's estimated offset.", "known_error": "Against measurements, and as a share of their mean size, HSE06 missed the volumes of 12 dopants in Si, Ge, GaAs and diamond by 20% on average, the pressure shifts of 16 levels in Si, Ge, GaAs and InP by 19%, and the traceless dipoles of 6 defects in Si and diamond by 26%, with every clear sign right. Most of those levels' shifts are largely the band's own. No other host was checked, and so no oxide or nitride.", "definitions": "Strain and stress are positive in tension. The conventional cell's a lies along x and its b in the plane of x and y, and tensors are listed as xx, yy, zz, yz, xz and xy. The elastic dipole is minus the formation energy's slope in the strain, with the atoms' chemical potentials fixed. The relaxation volume is that energy's slope in the pressure, where 1 Å³ is 6.24 meV/GPa. It's the crystal's change of volume at a fixed number of sites. An atom's listed neighbours are only its nearest, and may leave out bonds that are over about a tenth longer. A charged defect's values depend on where its electrons go, and have the Fermi level tied to the valence band's top unless they name the conduction band. Where a strain splits either edge, dipoles and slopes take its mean, while the series takes the highest valence state and the lowest conduction one. Under biaxial strain the crystal is a film on the named plane with a free face, and under uniaxial stress a bar along the named direction with free sides, both by linear elasticity. Slopes are for the printed orientation under each equivalent plane or direction. The series takes at each sign the one that lowers the energy most, as if the defect could turn. Each charge is oriented and turned by itself, so the difference of two charges' printed slopes needn't be a level's.", "notes": ["With a lower form at another charge, the charge -1 is never the lowest in HSE06, at any Fermi level in the gap.", "By the search it can also take the charge -2 and +2, at which it wasn't strained."], "host_crystal": {"space_group": "Fd-3m", "a_b_c_Å": {"HSE06": [3.546, 3.546, 3.546], "DD-r²SCAN": [3.546, 3.546, 3.546], "r²SCAN": [3.56, 3.56, 3.56]}, "volume_per_atom_Å3": {"HSE06": 5.57, "DD-r²SCAN": 5.57, "r²SCAN": 5.64}, "bulk_modulus_GPa": {"HSE06": 470, "DD-r²SCAN": 471, "r²SCAN": 451}, "elastic_constants_in_HSE06_GPa": {"C11": 1138, "C12": 137, "C44": 609}, "band_gap_eV": {"HSE06": 5.33, "DD-r²SCAN": 5.62, "r²SCAN": 4.36}, "gap_under_pressure_meV_per_GPa": {"HSE06": 5.3, "DD-r²SCAN": 5.5, "r²SCAN": 5.2, "G₀W₀": 6.2}, "dipole_to_add_per_unit_charge_for_the_conduction_band_in_HSE06_eV": [2.5, 2.5, 2.5, 0.0, 0.0, 0.0]}, "states": [{"charge": 1, "net_spin_μB": 1, "structure_in_HSE06": {"point_group_within_0.04_Å": "m", "in_words": "One O has 2 C at 1.46 Å and 1 Ge at 1.76 Å, and lies 0.37 Å from a site of C, which in the perfect crystal has 4 neighbours at a mean 1.53 Å. One Ge has 3 C at 1.76 to 1.77 Å and 1 O at 1.76 Å, and lies on a site of C, which in the perfect crystal has 4 neighbours at a mean 1.53 Å. The largest moments, in μB, are 0.51 on C and 0.10 on O.", "nearest_atoms_Å": ["O -0.43 0.63 -0.43", "Ge 0.43 -0.63 0.43", "C 0.49 1.28 -1.35", "C -1.35 1.28 0.49", "C -0.60 -1.63 1.44", "C 1.44 -1.63 -0.60", "C 1.45 0.41 1.45", "C -1.48 -0.83 -1.48"]}, "Bader_charges_and_volumes_in_HSE06": "O -1.17 e and 7.2 Å³; Ge +1.86 e and 7.1 Å³", "elastic_dipole_eV": {"HSE06": [32.9, 46.7, 32.9, 10.2, -0.9, 10.2], "DD-r²SCAN": [33.2, 46.8, 33.2, 10.4, -0.8, 10.4], "r²SCAN": [32.7, 45.7, 32.7, 10.1, -1.0, 10.1]}, "relaxation_volume_Å3": {"HSE06": 12.8, "DD-r²SCAN": 12.8, "r²SCAN": 13.1}, "relaxation_volume_with_the_Fermi_level_at_the_conduction_band_Å3": {"HSE06": 13.6, "DD-r²SCAN": 13.7, "r²SCAN": 14.0}, "slopes_of_the_formation_energy": {"meV_per_%_of_biaxial_strain": {"(0 0 1), (1 0 0)": {"HSE06": -717, "DD-r²SCAN": -727, "r²SCAN": -714}, "(0 1 0)": {"HSE06": -547, "DD-r²SCAN": -561, "r²SCAN": -555}}, "meV_per_%_of_strain_under_uniaxial_stress": {"[1 1 0], [0 1 1]": {"HSE06": -458, "DD-r²SCAN": -465, "r²SCAN": -455}, "[1 -1 0], [0 1 -1]": {"HSE06": -252, "DD-r²SCAN": -254, "r²SCAN": -249}, "[1 0 -1]": {"HSE06": -280, "DD-r²SCAN": -286, "r²SCAN": -284}, "[1 0 1]": {"HSE06": -262, "DD-r²SCAN": -269, "r²SCAN": -264}}}}, {"charge": 0, "net_spin_μB": 0, "structure_in_HSE06": {"point_group_within_0.04_Å": "m", "in_words": "One O has 2 C at 1.40 Å and 1 Ge at 1.75 Å, and lies 0.62 Å from a site of C, which in the perfect crystal has 4 neighbours at a mean 1.53 Å. One Ge has 1 O at 1.75 Å and 3 C at 1.78 to 1.89 Å, and lies 0.29 Å from a site of C, which in the perfect crystal has 4 neighbours at a mean 1.53 Å.", "nearest_atoms_Å": ["O -0.31 0.76 -0.31", "Ge 0.31 -0.76 0.31", "C 0.57 1.24 -1.28", "C -1.28 1.24 0.57", "C -0.52 -1.76 1.51", "C 1.51 -1.76 -0.52", "C 1.45 0.25 1.45"]}, "Bader_charges_and_volumes_in_HSE06": "O -1.28 e and 6.8 Å³; Ge +1.87 e and 7.0 Å³", "elastic_dipole_eV": {"HSE06": [24.1, 59.9, 24.1, 10.7, -9.0, 10.7], "DD-r²SCAN": [24.2, 60.6, 24.2, 11.0, -9.2, 11.0], "r²SCAN": [23.9, 59.3, 23.9, 10.7, -8.9, 10.7]}, "relaxation_volume_Å3": {"HSE06": 12.3, "DD-r²SCAN": 12.3, "r²SCAN": 12.7}, "slopes_of_the_formation_energy": {"meV_per_%_of_biaxial_strain": {"(0 0 1), (1 0 0)": {"HSE06": -783, "DD-r²SCAN": -794, "r²SCAN": -780}, "(0 1 0)": {"HSE06": -338, "DD-r²SCAN": -349, "r²SCAN": -350}}, "meV_per_%_of_strain_under_uniaxial_stress": {"[1 1 0], [0 1 1]": {"HSE06": -495, "DD-r²SCAN": -504, "r²SCAN": -494}, "[1 -1 0], [0 1 -1]": {"HSE06": -279, "DD-r²SCAN": -282, "r²SCAN": -277}, "[1 0 -1]": {"HSE06": -259, "DD-r²SCAN": -266, "r²SCAN": -263}, "[1 0 1]": {"HSE06": -76, "DD-r²SCAN": -80, "r²SCAN": -83}}}}, {"charge": -1, "net_spin_μB": 1, "structure_in_HSE06": {"point_group_within_0.04_Å": "1", "in_words": "One O has 1 C at 1.29 Å and 1 Ge at 1.70 Å, and lies 0.66 Å from a site of C, which in the perfect crystal has 4 neighbours at a mean 1.53 Å. One Ge has 1 O at 1.70 Å and 3 C at 1.80 to 1.90 Å, and lies 0.35 Å from a site of C, which in the perfect crystal has 4 neighbours at a mean 1.53 Å. The host's other largest moves are C by 0.33 Å and C by 0.30 Å. The largest moments, in μB, are 0.47 on C and 0.11 on O.", "nearest_atoms_Å": ["O -0.70 0.21 -0.43", "Ge 0.70 -0.21 0.43", "C -1.20 -0.65 -1.26", "C 1.78 0.58 1.64", "C 1.76 -1.44 -0.38", "C -1.16 1.48 0.87", "C -0.21 -1.40 1.58"]}, "Bader_charges_and_volumes_in_HSE06": "O -1.27 e and 7.0 Å³; Ge +1.92 e and 6.9 Å³", "elastic_dipole_eV": {"HSE06": [51.3, 36.6, 34.4, 22.5, -5.0, 18.9], "DD-r²SCAN": [52.1, 37.1, 34.4, 22.9, -5.5, 19.1], "r²SCAN": [50.5, 36.5, 33.9, 22.1, -5.1, 18.7]}, "relaxation_volume_Å3": {"HSE06": 13.9, "DD-r²SCAN": 14.0, "r²SCAN": 14.3}, "relaxation_volume_with_the_Fermi_level_at_the_conduction_band_Å3": {"HSE06": 13.0, "DD-r²SCAN": 13.1, "r²SCAN": 13.5}, "slopes_of_the_formation_energy": {"meV_per_%_of_biaxial_strain": {"(0 0 1)": {"HSE06": -797, "DD-r²SCAN": -816, "r²SCAN": -796}, "(0 1 0)": {"HSE06": -769, "DD-r²SCAN": -782, "r²SCAN": -765}, "(1 0 0)": {"HSE06": -587, "DD-r²SCAN": -600, "r²SCAN": -595}}, "meV_per_%_of_strain_under_uniaxial_stress": {"[1 1 0]": {"HSE06": -585, "DD-r²SCAN": -597, "r²SCAN": -582}, "[1 -1 0]": {"HSE06": -204, "DD-r²SCAN": -211, "r²SCAN": -203}, "[1 0 -1]": {"HSE06": -432, "DD-r²SCAN": -443, "r²SCAN": -429}, "[0 1 1]": {"HSE06": -518, "DD-r²SCAN": -529, "r²SCAN": -518}, "[1 0 1]": {"HSE06": -330, "DD-r²SCAN": -332, "r²SCAN": -325}, "[0 1 -1]": {"HSE06": -63, "DD-r²SCAN": -65, "r²SCAN": -69}}}}], "levels": [{"transition": "(+1/0)", "above_the_valence_band_eV": {"HSE06": 2.05, "DD-r²SCAN": 2.29, "r²SCAN": 1.65}, "growth_of_its_distance_from_the_valence_band_meV_per_GPa": {"HSE06": -3, "DD-r²SCAN": -3, "r²SCAN": -3}, "growth_of_its_distance_from_the_conduction_band_meV_per_GPa": {"HSE06": 8, "DD-r²SCAN": 9, "r²SCAN": 8}}, {"transition": "(0/-1)", "above_the_valence_band_eV": {"HSE06": 3.78, "DD-r²SCAN": 3.74, "r²SCAN": 3.01}, "growth_of_its_distance_from_the_valence_band_meV_per_GPa": {"HSE06": 10, "DD-r²SCAN": 10, "r²SCAN": 10}, "growth_of_its_distance_from_the_conduction_band_meV_per_GPa": {"HSE06": -5, "DD-r²SCAN": -5, "r²SCAN": -5}}], "agreement_of_the_methods": "Each of the defect's volumes and slopes has 3 methods. Of the 29 that aren't close to zero, they agree on every sign, and their range is a median 3% of the largest size. They agree on the order of the charges' volumes.", "series_in_HSE06": {"hydrostatic_pressure": {"volume_change_%": [-1.5, 0.0, 1.5], "pressure_GPa": [7.27, 0.0, -6.85], "band_gap_eV": [5.366, 5.328, 5.291], "charge_+1": {"change_in_formation_energy_meV": [569, 0, -557], "the_same_at_the_conduction_band_meV": [607, 0, -594], "mean_distance_from_O_to_its_2_nearest_C_Å": [1.453, 1.46, 1.467], "mean_distance_from_Ge_to_its_3_nearest_C_Å": [1.757, 1.764, 1.771]}, "charge_0": {"change_in_formation_energy_meV": [547, 0, -535], "mean_distance_from_O_to_its_2_nearest_C_Å": [1.389, 1.396, 1.402], "mean_distance_from_Ge_to_its_1_nearest_O_Å": [1.748, 1.755, 1.762]}, "charge_-1": {"change_in_formation_energy_meV": [618, 0, -607], "mean_distance_from_O_to_its_1_nearest_C_Å": [1.293, 1.295, 1.298], "mean_distance_from_Ge_to_its_1_nearest_O_Å": [1.696, 1.701, 1.706]}, "(+1/0)_above_the_valence_band_eV": [2.027, 2.049, 2.071], "(0/-1)_above_the_valence_band_eV": [3.85, 3.779, 3.707]}, "biaxial_strain_on_(0 0 1)_unless_another_is_named": {"strain_%": [-2.0, -1.0, 0.0, 1.0, 2.0], "stress_GPa": [-26.73, -12.88, 0.0, 11.97, 23.08], "volume_change_per_unit_strain": 1.76, "band_gap_eV": [5.069, 5.2, 5.328, 4.952, 4.591], "rise_of_the_valence_top_beyond_its_mean_slope_meV": [146, 69, 0, 130, 254], "what_spin–orbit_coupling_would_add_to_that_rise_meV": [0, 0, 0, -5, -5], "charge_+1": {"plane": ["(0 1 0)", "(0 1 0)", null, "(0 0 1)", "(0 0 1)"], "change_in_formation_energy_meV": [1218, 611, 0, -586, -1174], "the_same_at_the_conduction_band_meV": [959, 483, 0, -962, -1911], "mean_distance_from_O_to_its_2_nearest_C_Å": [1.433, 1.446, 1.46, 1.466, 1.472], "mean_distance_from_Ge_to_its_3_nearest_C_Å": [1.752, 1.758, 1.764, 1.774, 1.783]}, "charge_0": {"plane": ["(0 1 0)", "(0 1 0)", null, "(0 0 1)", "(0 0 1)"], "change_in_formation_energy_meV": [645, 330, 0, -777, -1544], "mean_distance_from_O_to_its_2_nearest_C_Å": [1.372, 1.383, 1.396, 1.4, 1.405], "mean_distance_from_Ge_to_its_1_nearest_O_Å": [1.756, 1.755, 1.755, 1.768, 1.782]}, "charge_-1": {"plane": ["(1 0 0)", "(1 0 0)", null, "(0 0 1)", "(0 0 1)"], "change_in_formation_energy_meV": [1007, 512, 0, -924, -1837], "mean_distance_from_O_to_its_1_nearest_C_Å": [1.289, 1.292, 1.295, 1.298, 1.3], "mean_distance_from_Ge_to_its_1_nearest_O_Å": [1.699, 1.7, 1.701, 1.707, 1.712]}, "(+1/0)_above_the_valence_band_eV": [1.477, 1.768, 2.049, 1.858, 1.679], "(0/-1)_above_the_valence_band_eV": [4.14, 3.961, 3.779, 3.632, 3.485]}, "uniaxial_stress_along_[1 1 0]_unless_another_is_named": {"strain_%": [-1.0, 0.0, 1.0], "stress_GPa": [-12.67, 0.0, 11.93], "volume_change_per_unit_strain": 0.87, "band_gap_eV": [5.247, 5.328, 5.13], "rise_of_the_valence_top_beyond_its_mean_slope_meV": [52, 0, 63], "what_spin–orbit_coupling_would_add_to_that_rise_meV": [-4, 0, -4], "charge_+1": {"direction": ["[1 -1 0]", null, "[1 1 0]"], "change_in_formation_energy_meV": [303, 0, -397], "the_same_at_the_conduction_band_meV": [222, 0, -595], "mean_distance_from_O_to_its_2_nearest_C_Å": [1.457, 1.46, 1.463], "mean_distance_from_Ge_to_its_3_nearest_C_Å": [1.761, 1.764, 1.77]}, "charge_0": {"direction": ["[1 0 1]", null, "[1 1 0]"], "change_in_formation_energy_meV": [68, 0, -497], "mean_distance_from_O_to_its_2_nearest_C_Å": [1.393, 1.396, 1.399], "mean_distance_from_Ge_to_its_1_nearest_O_Å": [1.758, 1.755, 1.757]}, "charge_-1": {"direction": ["[0 1 -1]", null, "[1 1 0]"], "change_in_formation_energy_meV": [3, 0, -647], "mean_distance_from_O_to_its_1_nearest_C_Å": [1.294, 1.295, 1.295], "mean_distance_from_Ge_to_its_1_nearest_O_Å": [1.703, 1.701, 1.702]}, "(+1/0)_above_the_valence_band_eV": [1.814, 2.049, 1.95], "(0/-1)_above_the_valence_band_eV": [3.714, 3.779, 3.629]}}, "run_times": ["HSE06 relaxation and search for lower states of the perfect supercell, in the DFT code (256 atoms): 982 s on 8 vCPUs (AMD EPYC).", "HSE06 relaxation and search for lower states, in the DFT code, 3 runs (256 atoms): 26 to 28 s each on one H100.", "HSE06 relaxations and searches for lower states under strain of the perfect supercell, in the DFT code, 6 runs (256 atoms): 34 to 77 s each on one H200.", "HSE06 relaxations and searches for lower states under strain of the perfect supercell, in the DFT code, 2 runs (256 atoms): 67 to 68 s each on one H100.", "HSE06 relaxations and searches for lower states under strain, in the DFT code, 3 runs (256 atoms): 164 to 182 s each on one H100.", "r²SCAN relaxation and search for lower states of the perfect supercell, in the DFT code (256 atoms): 198 s on 8 vCPUs (AMD EPYC).", "r²SCAN relaxation, in the DFT code, 2 runs (256 atoms): 120 to 203 s each on 8 vCPUs (AMD EPYC).", "DD-r²SCAN relaxation and search for lower states of the perfect supercell, in the DFT code (256 atoms): 31 s on one H200.", "DD-r²SCAN relaxation and search for lower states, in the DFT code, 3 runs (256 atoms): 33 to 43 s each on one H100.", "r²SCAN relaxation and search for lower states, in the DFT code, 3 runs (256 atoms): 215 to 552 s each on 8 vCPUs (AMD EPYC 9755, Intel Xeon)."]}